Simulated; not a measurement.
{"material": "I4/mmm MoSi₂(001) on Ia-3 La₂O₃(110)", "family": "metals on semiconductors and insulators", "design": {"substrate": "La2O3 Ia-3", "film": "MoSi2", "fit": 1}, "method": "One abrupt interface between two stoichiometric slabs in vacuum, at 0 K, with the film strained to the substrate. Indices are on the axes of each space group's standard setting. Each crystal was relaxed beforehand in r²SCAN+rVV10 in VASP. The learned potential PET-MAD ranked its faces and endings, and with D3 chose the arrangement, and but for magnetic metals and some other magnets set the film's thinning and inner displacements and each slab's far face, which DFT holds as they are. r²SCAN+rVV10 in our DFT code (PAW, 480 eV, dipole correction) relaxed up to 6 Å on each side of the interface, and the same atoms of each slab alone, for up to three pairs of endings. The values are those of the pair with the highest work of separation less the cost of its two cuts, which is the potential's less what the bare slabs gain in DFT. Band edges are those of the unstrained bulk crystals in HSE06, plus any spin–orbit shift from r²SCAN in VASP, lined up by the atoms' potentials in each slab's middle, and followed to the interface along any field there.", "check_against_measurements": {"summary": "The barriers were compared with published measurements on 249 pairs, whatever face was measured and with a pair's two barriers related by its measured gap, and were 0.45 eV off for electrons and 0.53 for holes (root mean square), with the largest misses on wide gaps. Their differences between two substrates under one metal beat predicting none, though for electrons only narrowly without the gaps of over 5 eV, but those between two metals on one substrate didn't: they were 0.44 eV off against 0.38, though 70% of those measured at 0.2 eV or more had the right sign. The works were compared with those of 62 pairs, mostly from liquid drops on ceramics or glass and then raised by 28% (the median by which the solid metals' calculated surface energies exceed their liquids' measured surface tensions), and were 0.76 J/m² too high on average, most of all on nitrides, SiC and diamond, and their differences were worse than predicting none (1.04 against 0.54 J/m²). The dipole is unchecked. Where two metals' barriers were calculated to differ by 0.65 eV or more, the measured difference was typically a third of that, so a ranking of metals is the calculation's, and may not hold in real contacts. The 25 electron barriers that were calculated at 0.6 eV or less, with 1.5 eV or more for holes, were 0.5 eV too low on average. About a fifth of the library was added after this comparison: most of its magnets, ordered alloys and semimetals, every crystal of over 24 atoms, and those with Pr, Nd or a noble gas. Eleven electron barriers with those metals, seven of them Cr's, were then 0.77 eV off, or 0.43 without Cr on BN, which was 2.2 eV too low. Three more were stopped unfinished.", "properties": {"electron barrier": {"bar": "missed, with an error in a change of substrate of 0.63 eV, against a bar of 0.40 and 1.31 for predicting no change", "least_change_taken_as_resolved": "0.65 eV"}, "hole barrier": {"bar": "missed, with an error in a change of substrate of 0.80 eV, against a bar of 0.40 and 1.71 for predicting no change", "least_change_taken_as_resolved": "0.8 eV"}}, "failed": {"a barrier's change between two metals on one substrate": "an error of 0.44 eV, against a bar of 0.40 and 0.38 for predicting no change", "work of separation": "an error in a change of 1.04 J/m², against a bar of 0.45 and 0.54 for predicting no change"}}, "known_limit": "Against measurements of liquid metals on crystals with a gap, this method's works of separation did worse than predicting no change. They are those of ideal, clean faces, and can be many times the measured ones, above all on diamond, SiC and nitrides.", "warnings": ["Only those faces of La₂O₃ that have small cells were tried, so it may have one of lower energy.", "Nothing tests how far the two crystals would react in time, or whether this interface could be grown. Other faces, endings or oxygen contents can give very different values."], "substrate": {"formula": "La2O3", "space_group": "Ia-3", "lattice_lengths_A": [11.335, 11.335, 11.335], "face": "(110)", "cells_in_the_ending": 1, "outer_planes_before_relaxing": "LaO₃, La₃O₃ at 0.4 Å, La₃O₄ at 2.2 Å, LaO₂ at 2.5 Å", "on_the_relaxed_bare_face": "each element's outermost atom lies at a depth of 0.0 Å for O and 0.1 Å for La", "hse06_gap_eV": 4.91, "r2scan_rvv10_gap_without_spin_orbit_coupling_eV": 3.78, "spin_orbit_coupling_included": true, "bare_ionisation_energy_eV": 5.17, "bare_electron_affinity_eV": 0.26}, "film": {"formula": "MoSi2", "space_group": "I4/mmm", "lattice_lengths_A": [3.198, 3.198, 7.817], "face": "(001)", "cells_in_the_ending": 1, "outer_planes_before_relaxing": "Si, Mo at 1.3 Å, Si at 2.6 Å", "on_the_relaxed_bare_face": "each element's outermost atom lies at a depth of 0.0 Å for Si and 1.2 Å for Mo", "note": "The lattice lengths are the unstrained crystal's, and the bare levels the strained film's.", "bare_work_function_eV": 4.61}, "fit": "9 cells of MoSi₂(001) on 1 of La₂O₃(110), with [130] along [1-1-1], in 90.8 Å² and 181 atoms; the film is strained by +2.3% and −3.5% in the plane and +0.7% along its normal", "values": {"electron_barrier_eV": 1.79, "hole_barrier_eV": 3.12, "work_of_separation_J_per_m2": 1.57, "shortest_distance_across_A": 1.64, "interface_dipole_eV": 2.56}, "standard_errors": {}, "definitions": {"electron_barrier_eV": "The substrate's conduction edge less the Fermi level.", "hole_barrier_eV": "The Fermi level less the substrate's valence edge.", "work_of_separation_J_per_m2": "The energy to part the interface into two relaxed slabs, with the film still strained.", "shortest_distance_across_A": "The shortest distance between an atom of the substrate and one of the film.", "interface_dipole_eV": "How far joining raises the film's levels against the substrate's, from where a common vacuum level puts them."}, "search": ["the learned potential PET-MAD, with D3's dispersion, relaxed 32 placings of 2 pairs of endings, and has a work of separation of 1.58 J/m² for this one", "La₂O₃ ends, before relaxing and in one cell of its face, in LaO₃, La₃O₃ at 0.4 Å, La₃O₄ at 2.2 Å, LaO₂ at 2.5 Å", "MoSi₂ ends, before relaxing and in one cell of its face, in Si, Mo at 1.3 Å, Si at 2.6 Å"], "other_endings": ["in the same DFT with La₂O₃ ending in La₃O₄, LaO₂ at 0.4 Å, LaO₃ at 2.0 Å, La₃O₃ at 2.4 Å, which ranks 0.10 J/m² behind: electron barrier 1.77 eV, hole barrier 3.14 eV, dipole +2.71 eV and work of separation 1.46 J/m², with a bare ionisation energy of 5.04 eV for La₂O₃ and Si–O nearest across (its joined cell's furthest atom, of O, moved 1.29 Å; less sure, for a rearranged joined cell)"], "bonding": "shortest distance across 1.64 Å (Si–O, the film's atom first); contacts within 1.17 times their covalent radii and 0.7 Å of both atoms' shortest: Si–O 3.3 per nm² at 1.64–1.67 Å, Si–La 11.0 per nm² at 2.93–3.63 Å, Mo–La 2.2 per nm² at 3.78–3.85 Å", "structure": {"cell_A": [[9.816, 0.0, 0.0], [-3.272, 9.255, 0.0], [0.0, 0.0, 44.8]], "symbols": "La O O O La La O O O La O La O O La La O O La O La O O O La La O O O La O La O O La La O O La O La O O O La La O O O La O La O O La La O O La O La O O O La La O O O La O La O O La La O O La O La O O O La La O O O La O La O O La La O O La O Si Mo Si Si Mo Si Si Mo Si Si Mo Si Si Mo Si Si Mo Si Si Mo Si Si Mo Si Si Mo Si Si Mo Si Si Mo Si Si Mo Si Si Mo Si Si Mo Si Si Mo Si Si Mo Si Si Mo Si Si Mo Si Si Mo Si Si Mo Si Si Mo Si Si Mo Si Si Mo Si Si Mo Si Si Mo Si Si Mo Si Si Mo Si", "substrate_atoms": 100, "positions_from_the_learned_potential_A": [[1.87, 5.61, 7.08], [5.87, 8.56, 7.17], [5.57, 0.93, 7.13], [4.21, 5.54, 7.26], [4.71, 3.2, 7.32], [-1.84, 7.83, 7.28], [6.94, 3.51, 7.57], [2.18, 3.46, 7.48], [-0.43, 5.98, 7.37], [7.86, 1.27, 7.48], [-0.83, 9.18, 8.79], [4.75, 7.07, 8.87], [2.24, 6.88, 8.96], [-0.58, 2.4, 9.1], [-1.57, 4.6, 9.1], [1.6, 9.25, 9.15], [7.16, 6.83, 9.2], [4.27, 2.35, 9.43], [1.77, 2.19, 9.41], [7.27, 0.12, 9.44], [-1.45, 7.96, 10.99], [7.11, 3.47, 11.02], [4.34, 5.98, 11.01], [-0.54, 5.66, 11.13], [1.82, 6.04, 11.19], [8.34, 1.43, 11.18], [2.22, 3.69, 11.26], [0.87, 8.36, 11.32], [0.89, 0.88, 11.34], [4.74, 3.62, 11.39], [4.17, 9.25, 12.87], [7.99, 4.76, 12.94], [-2.49, 7.17, 12.96], [4.06, 2.02, 13.08], [4.91, 6.94, 13.17], [1.64, 2.31, 13.17], [-0.78, 2.61, 13.26], [2.49, 6.72, 13.38], [1.82, 9.12, 13.39], [5.65, 4.64, 13.47], [8.37, 1.02, 14.94], [2.38, 3.73, 15.01], [-0.9, 5.52, 15.03], [1.04, 0.95, 15.1], [-1.82, 7.83, 15.17], [4.72, 3.21, 15.17], [0.55, 8.24, 15.24], [5.5, 7.94, 15.31], [5.99, 1.17, 15.33], [1.45, 5.92, 15.4], [5.76, 4.56, 16.87], [1.45, 2.45, 16.95], [8.77, 2.27, 16.96], [2.72, 7.07, 17.08], [4.91, 0.0, 17.17], [-1.64, 4.63, 17.17], [3.82, 2.18, 17.26], [-2.23, 6.98, 17.38], [5.09, 6.81, 17.4], [0.78, 4.7, 17.47], [5.09, 3.34, 18.95], [0.55, 8.09, 19.02], [1.04, 1.32, 19.03], [5.99, 1.01, 19.11], [8.37, 1.42, 19.18], [1.82, 6.05, 19.18], [5.5, 8.3, 19.25], [7.44, 3.73, 19.32], [4.17, 5.53, 19.33], [-1.82, 8.23, 19.41], [0.87, 4.59, 20.86], [4.76, 0.15, 20.98], [4.11, 2.52, 21.01], [7.32, 6.67, 21.09], [1.64, 2.3, 21.21], [4.9, 6.94, 21.16], [2.5, 7.25, 21.18], [9.0, 2.04, 21.41], [-1.46, 4.5, 21.4], [-0.91, 9.23, 21.44], [1.82, 5.7, 22.85], [5.55, 8.33, 23.04], [5.65, 0.94, 23.17], [4.34, 5.58, 23.05], [4.83, 3.26, 23.25], [-1.93, 7.96, 23.13], [7.13, 3.71, 23.27], [2.44, 3.41, 23.22], [-0.58, 6.0, 23.29], [8.06, 1.33, 23.54], [2.3, 0.37, 24.38], [4.49, 7.07, 24.94], [2.28, 7.3, 24.39], [-0.25, 2.84, 24.39], [-1.39, 4.73, 25.08], [1.16, 9.13, 25.03], [6.56, 6.12, 25.73], [4.43, 2.23, 25.68], [1.8, 2.5, 25.2], [8.47, 0.02, 25.71], [-0.46, 7.18, 37.72], [1.54, 6.16, 36.47], [-0.46, 7.19, 35.22], [-2.46, 8.22, 33.91], [-0.46, 7.19, 32.63], [1.53, 6.16, 31.33], [-0.46, 7.19, 29.99], [1.54, 6.17, 28.78], [-0.48, 7.18, 27.36], [6.45, 6.16, 37.72], [-1.37, 5.13, 36.47], [6.45, 6.16, 35.22], [4.44, 7.19, 33.91], [6.44, 6.16, 32.63], [-1.37, 5.13, 31.33], [6.45, 6.15, 30.04], [-1.38, 5.13, 28.77], [6.51, 6.16, 27.41], [3.54, 5.13, 37.72], [5.54, 4.1, 36.47], [3.54, 5.13, 35.22], [1.54, 6.16, 33.91], [3.54, 5.13, 32.63], [5.53, 4.1, 31.33], [3.54, 5.13, 29.99], [5.54, 4.12, 28.78], [3.5, 5.05, 27.35], [1.72, 1.02, 37.72], [0.45, 9.24, 36.47], [1.72, 1.02, 35.22], [-0.28, 2.05, 33.91], [1.72, 1.02, 32.63], [0.45, 9.24, 31.33], [1.72, 1.01, 30.07], [0.47, 9.24, 28.75], [1.71, 0.91, 27.62], [5.36, 9.24, 37.72], [-2.46, 8.21, 36.47], [5.36, 9.24, 35.22], [6.63, 1.02, 33.91], [5.35, 9.24, 32.63], [-2.47, 8.2, 31.33], [5.34, 9.25, 30.01], [-2.48, 8.2, 28.8], [8.58, 0.02, 27.35], [2.45, 8.21, 37.72], [4.45, 7.19, 36.47], [2.45, 8.21, 35.22], [0.45, 9.24, 33.91], [2.45, 8.22, 32.63], [4.45, 7.18, 31.33], [2.46, 8.21, 30.04], [4.48, 7.16, 28.75], [2.54, 8.18, 27.54], [0.63, 4.1, 37.72], [2.63, 3.07, 36.47], [0.63, 4.1, 35.22], [-1.37, 5.13, 33.91], [0.63, 4.1, 32.63], [2.63, 3.08, 31.33], [0.62, 4.1, 30.03], [2.62, 3.07, 28.79], [0.64, 4.18, 27.49], [7.54, 3.07, 37.72], [-0.28, 2.04, 36.47], [7.54, 3.07, 35.22], [5.54, 4.1, 33.91], [7.54, 3.07, 32.63], [-0.29, 2.04, 31.32], [7.54, 3.08, 30.0], [-0.29, 2.04, 28.75], [7.44, 2.99, 27.42], [4.63, 2.04, 37.72], [6.63, 1.02, 36.47], [4.63, 2.04, 35.22], [2.63, 3.07, 33.91], [4.63, 2.05, 32.63], [6.63, 1.02, 31.33], [4.63, 2.05, 30.02], [6.61, 1.03, 28.77], [4.62, 2.2, 27.36]], "relaxed_positions_A": [[1.87, 5.61, 7.08], [5.87, 8.56, 7.17], [5.57, 0.93, 7.13], [4.21, 5.54, 7.26], [4.71, 3.2, 7.32], [-1.84, 7.83, 7.28], [6.94, 3.51, 7.57], [2.18, 3.46, 7.48], [-0.43, 5.98, 7.37], [7.86, 1.27, 7.48], [-0.83, 9.18, 8.79], [4.75, 7.07, 8.87], [2.24, 6.88, 8.96], [-0.58, 2.4, 9.1], [-1.57, 4.6, 9.1], [1.6, 9.25, 9.15], [7.16, 6.83, 9.2], [4.27, 2.35, 9.43], [1.77, 2.19, 9.41], [7.27, 0.12, 9.44], [-1.45, 7.96, 10.99], [7.11, 3.47, 11.02], [4.34, 5.98, 11.01], [-0.54, 5.66, 11.13], [1.82, 6.04, 11.19], [8.34, 1.43, 11.18], [2.22, 3.69, 11.26], [0.87, 8.36, 11.32], [0.89, 0.88, 11.34], [4.74, 3.62, 11.39], [4.17, 9.25, 12.87], [7.99, 4.76, 12.94], [-2.49, 7.17, 12.96], [4.06, 2.02, 13.08], [4.91, 6.94, 13.17], [1.64, 2.31, 13.17], [-0.78, 2.61, 13.26], [2.49, 6.72, 13.38], [1.82, 9.12, 13.39], [5.65, 4.64, 13.47], [8.37, 1.02, 14.94], [2.38, 3.73, 15.01], [-0.9, 5.52, 15.03], [1.04, 0.95, 15.1], [-1.82, 7.83, 15.17], [4.72, 3.21, 15.17], [0.55, 8.24, 15.24], [5.5, 7.94, 15.31], [5.99, 1.17, 15.33], [1.45, 5.92, 15.4], [5.76, 4.56, 16.87], [1.45, 2.45, 16.95], [8.77, 2.27, 16.96], [2.72, 7.07, 17.08], [4.91, 0.0, 17.17], [-1.64, 4.63, 17.17], [3.82, 2.18, 17.26], [-2.23, 6.98, 17.38], [5.09, 6.81, 17.4], [0.78, 4.7, 17.47], [5.09, 3.34, 18.95], [0.55, 8.09, 19.02], [1.04, 1.32, 19.03], [5.99, 1.01, 19.11], [8.37, 1.42, 19.18], [1.82, 6.05, 19.18], [5.5, 8.3, 19.25], [7.44, 3.73, 19.32], [4.17, 5.53, 19.33], [-1.82, 8.23, 19.41], [0.87, 4.57, 20.88], [4.75, 0.15, 20.98], [4.12, 2.52, 21.02], [7.32, 6.66, 21.11], [1.64, 2.28, 21.25], [4.9, 6.95, 21.17], [2.49, 7.24, 21.2], [8.98, 2.02, 21.42], [-1.45, 4.49, 21.42], [-0.9, 9.22, 21.43], [1.84, 5.67, 22.88], [5.57, 8.33, 23.09], [5.66, 0.95, 23.19], [4.34, 5.59, 23.07], [4.83, 3.25, 23.26], [-1.9, 7.95, 23.12], [7.14, 3.72, 23.31], [2.47, 3.4, 23.25], [-0.56, 6.01, 23.32], [8.07, 1.34, 23.55], [2.33, 0.4, 24.36], [4.51, 7.07, 24.94], [2.3, 7.3, 24.43], [-0.21, 2.89, 24.32], [-1.38, 4.72, 25.1], [1.18, 9.12, 25.04], [6.52, 6.08, 25.82], [4.45, 2.21, 25.75], [1.8, 2.5, 25.24], [8.37, 0.05, 25.8], [-0.5, 7.16, 37.82], [1.5, 6.13, 36.57], [-0.5, 7.16, 35.32], [-2.5, 8.19, 34.01], [-0.5, 7.16, 32.73], [1.5, 6.13, 31.41], [-0.51, 7.17, 30.06], [1.51, 6.14, 28.8], [-0.56, 7.17, 27.46], [6.41, 6.13, 37.82], [-1.41, 5.1, 36.57], [6.41, 6.13, 35.32], [4.4, 7.16, 34.01], [6.4, 6.13, 32.73], [-1.41, 5.11, 31.42], [6.41, 6.13, 30.12], [-1.43, 5.11, 28.86], [6.48, 6.11, 27.49], [3.5, 5.1, 37.82], [5.5, 4.07, 36.57], [3.5, 5.1, 35.32], [1.49, 6.13, 34.01], [3.5, 5.1, 32.73], [5.5, 4.07, 31.42], [3.5, 5.1, 30.06], [5.5, 4.09, 28.85], [3.41, 4.96, 27.37], [1.68, 0.99, 37.82], [0.41, 9.21, 36.57], [1.68, 0.99, 35.32], [-0.32, 2.02, 34.01], [1.68, 0.99, 32.73], [0.41, 9.21, 31.41], [1.68, 0.99, 30.12], [0.44, 9.24, 28.84], [1.71, 0.88, 27.69], [5.32, 9.21, 37.82], [-2.5, 8.19, 36.57], [5.31, 9.21, 35.32], [6.58, 0.99, 34.01], [5.31, 9.22, 32.73], [-2.5, 8.18, 31.42], [5.29, 9.22, 30.1], [-2.54, 8.17, 28.85], [8.45, 0.02, 27.44], [2.41, 8.19, 37.82], [4.41, 7.16, 36.57], [2.41, 8.19, 35.32], [0.4, 9.22, 34.01], [2.4, 8.19, 32.73], [4.41, 7.15, 31.42], [2.42, 8.18, 30.1], [4.45, 7.13, 28.79], [2.51, 8.17, 27.63], [0.59, 4.07, 37.82], [2.59, 3.04, 36.57], [0.59, 4.07, 35.32], [-1.41, 5.1, 34.01], [0.59, 4.07, 32.73], [2.59, 3.06, 31.42], [0.58, 4.08, 30.1], [2.59, 3.04, 28.87], [0.58, 4.12, 27.59], [7.5, 3.04, 37.82], [-0.32, 2.02, 36.57], [7.5, 3.04, 35.32], [5.49, 4.07, 34.01], [7.49, 3.05, 32.73], [-0.33, 2.02, 31.41], [7.5, 3.05, 30.07], [-0.34, 2.0, 28.79], [7.46, 2.99, 27.47], [4.59, 2.02, 37.82], [6.59, 0.99, 36.57], [4.59, 2.02, 35.32], [2.59, 3.05, 34.01], [4.59, 2.02, 32.73], [6.59, 1.0, 31.42], [4.57, 2.04, 30.12], [6.54, 1.01, 28.85], [4.53, 2.23, 27.42]], "largest_force_eV_per_A": 0.047}, "run_times": ["structure search with the learned potential PET-MAD and D3 (181 atoms): 394 s on 16 vCPUs (AMD EPYC).", "r²SCAN+rVV10 potentials and edges of a bulk crystal in our DFT code (40 atoms): 14 s on 16 vCPUs (AMD EPYC).", "HSE06 band edges of a bulk crystal in our DFT code (40 atoms): 18 s on 60 vCPUs (AMD EPYC).", "r²SCAN+rVV10 relaxation of a slab in our DFT code, 5 runs (81 to 181 atoms): 69 to 527 s each on 16 vCPUs (AMD EPYC, Intel Xeon).", "r²SCAN+rVV10 single point of a slab in our DFT code, 2 runs (181 atoms): 195 to 304 s each on 60 vCPUs (AMD EPYC, Intel Xeon).", "r²SCAN+rVV10 single point of a slab in our DFT code, 3 runs (81 to 100 atoms): 60 to 215 s each on 16 vCPUs (AMD EPYC, Intel Xeon)."]}